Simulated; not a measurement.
{"series": "Pairs of a vacancy of As with a defect on a site of Ga in zinc-blende GaAs, at the charge +1", "what_changes": "the partner", "about": "These values are gathered from the members' own records, and the series may have further members that aren't given here. A pair of members is compared in the methods that have both. The methods disagree on it if two put it in opposite orders, each by more than any stated margin, and it's otherwise too close to tell if one is within that margin. Signs are counted likewise. A percentage is null where the mean size is within the margin. Agreement between methods doesn't show that they're right.", "quantities": [{"quantity": "the relaxation volume with the Fermi level tied to the conduction band's edge, in Å³", "methods_and_checks": ["Plane-wave PAW DFT, from supercells' stresses, with each method on its own lattice. Against measurements, and as a share of their mean size, HSE06 missed the volumes of 12 dopants in Si, Ge, GaAs and diamond by 20% on average, the pressure shifts of 16 levels in Si, Ge, GaAs and InP by 19%, and the traceless dipoles of 6 defects in Si and diamond by 26%, with every clear sign right. Most of those levels' shifts are largely the band's own. No other host was checked, and so no oxide or nitride."], "members": [{"member": "B on a site of Ga", "HSE06": -4.9, "DD-r²SCAN": -5.0, "r²SCAN": -5.6}, {"member": "Cu on a site of Ga", "HSE06": 33.3, "DD-r²SCAN": 31.3, "r²SCAN": 30.7}, {"member": "a vacancy of Ga", "HSE06": 23.2, "DD-r²SCAN": 22.0, "r²SCAN": 20.4}], "agreement": {"margin": 0.7, "all methods": {"on_each_member's_sign": {"agree": 3, "disagree": 0}, "on_each_pair's_order": {"agree": 3, "disagree": 0}}, "DD-r²SCAN against HSE06": {"on_each_member's_sign": {"agree": 3, "disagree": 0}, "on_each_pair's_order": {"agree": 3, "disagree": 0}, "mean_difference": -1.1, "mean_absolute_difference_as_percent_of_the_mean_size": 5.4, "mean_absolute_difference_in_changes_between_members_as_percent_of_their_mean_size": 5.0}, "r²SCAN against HSE06": {"on_each_member's_sign": {"agree": 3, "disagree": 0}, "on_each_pair's_order": {"agree": 3, "disagree": 0}, "mean_difference": -2.03, "mean_absolute_difference_as_percent_of_the_mean_size": 9.9, "mean_absolute_difference_in_changes_between_members_as_percent_of_their_mean_size": 5.5}}}]}